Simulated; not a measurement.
{"material": "P4/mmm NbRu(111) on Pmna PdP₂O₆(210)", "family": "metals on semiconductors and insulators", "design": {"substrate": "PdP2O6", "film": "NbRu", "fit": 1}, "method": "One abrupt interface between two stoichiometric slabs in vacuum, at 0 K, with the film strained to the substrate. Indices are on the axes of each space group's standard setting. Each crystal was relaxed beforehand in r²SCAN+rVV10 in VASP. The learned potential PET-MAD ranked its faces and endings, and with D3 chose the arrangement, and but for magnetic metals and some other magnets set the film's thinning and inner displacements and each slab's far face, which DFT holds as they are. r²SCAN+rVV10 in our DFT code (PAW, 480 eV, dipole correction) relaxed up to 6 Å on each side of the interface, and the same atoms of each slab alone, for up to three pairs of endings. The values are those of the pair with the highest work of separation less the cost of its two cuts, which is the potential's less what the bare slabs gain in DFT. Band edges are those of the unstrained bulk crystals in HSE06, plus any spin–orbit shift from r²SCAN in VASP, lined up by the atoms' potentials in each slab's middle, and followed to the interface along any field there.", "check_against_measurements": {"summary": "The barriers were compared with published measurements on 249 pairs, whatever face was measured and with a pair's two barriers related by its measured gap, and were 0.45 eV off for electrons and 0.53 for holes (root mean square), with the largest misses on wide gaps. Their differences between two substrates under one metal beat predicting none, though for electrons only narrowly without the gaps of over 5 eV, but those between two metals on one substrate didn't: they were 0.44 eV off against 0.38, though 70% of those measured at 0.2 eV or more had the right sign. The works were compared with those of 62 pairs, mostly from liquid drops on ceramics or glass and then raised by 28% (the median by which the solid metals' calculated surface energies exceed their liquids' measured surface tensions), and were 0.76 J/m² too high on average, most of all on nitrides, SiC and diamond, and their differences were worse than predicting none (1.04 against 0.54 J/m²). The dipole is unchecked. Where two metals' barriers were calculated to differ by 0.65 eV or more, the measured difference was typically a third of that, so a ranking of metals is the calculation's, and may not hold in real contacts. The 25 electron barriers that were calculated at 0.6 eV or less, with 1.5 eV or more for holes, were 0.5 eV too low on average. About a fifth of the library was added after this comparison: most of its magnets, ordered alloys and semimetals, every crystal of over 24 atoms, and those with Pr, Nd or a noble gas. Eleven electron barriers with those metals, seven of them Cr's, were then 0.77 eV off, or 0.43 without Cr on BN, which was 2.2 eV too low. Three more were stopped unfinished.", "properties": {"electron barrier": {"bar": "missed, with an error in a change of substrate of 0.63 eV, against a bar of 0.40 and 1.31 for predicting no change", "least_change_taken_as_resolved": "0.65 eV"}, "hole barrier": {"bar": "missed, with an error in a change of substrate of 0.80 eV, against a bar of 0.40 and 1.71 for predicting no change", "least_change_taken_as_resolved": "0.8 eV"}}, "failed": {"a barrier's change between two metals on one substrate": "an error of 0.44 eV, against a bar of 0.40 and 0.38 for predicting no change", "work of separation": "an error in a change of 1.04 J/m², against a bar of 0.45 and 0.54 for predicting no change"}}, "known_limit": "Against measurements of liquid metals on crystals with a gap, this method's works of separation did worse than predicting no change. They are those of ideal, clean faces, and can be many times the measured ones, above all on diamond, SiC and nitrides.", "warnings": ["Nothing tests how far the two crystals would react in time, or whether this interface could be grown. Other faces, endings or oxygen contents can give very different values."], "caution": "Some of these results are doubtful; see the notes after them.", "substrate": {"formula": "PdP2O6", "space_group": "Pmna", "lattice_lengths_A": [12.543, 4.456, 4.148], "face": "(210)", "cells_in_the_ending": 1, "outer_planes_before_relaxing": "O₂, P₂O₂ at 1.3 Å, Pd₂O₄ at 1.9 Å, P₂O₂ at 2.4 Å", "on_the_relaxed_bare_face": "each element's outermost atom lies at a depth of 0.0 Å for O, 1.3 Å for P and 1.9 Å for Pd", "hse06_gap_eV": 3.95, "r2scan_rvv10_gap_without_spin_orbit_coupling_eV": 2.23, "spin_orbit_coupling_included": true, "bare_ionisation_energy_eV": 9.09, "bare_electron_affinity_eV": 5.13}, "film": {"formula": "NbRu", "space_group": "P4/mmm", "lattice_lengths_A": [3.039, 3.039, 3.399], "face": "(111)", "cells_in_the_ending": 1, "outer_planes_before_relaxing": "Ru, Nb at 0.9 Å, Ru at 1.8 Å, Nb at 2.7 Å", "on_the_relaxed_bare_face": "each element's outermost atom lies at a depth of 0.0 Å for Ru and 0.5 Å for Nb", "note": "The lattice lengths are the unstrained crystal's, and the bare levels the strained film's.", "bare_work_function_eV": 4.63}, "fit": "4 cells of NbRu(111) on 1 of PdP₂O₆(210), with [1-10] along [001], in 63.8 Å² and 146 atoms; the film is strained by −3.5% and −4.3% in the plane and +5.7% along its normal", "values": {"electron_barrier_eV": 3.08, "hole_barrier_eV": 0.87, "work_of_separation_J_per_m2": 2.7, "shortest_distance_across_A": 2.03, "interface_dipole_eV": -3.58}, "standard_errors": {"electron_barrier_eV": 0.2, "hole_barrier_eV": 0.2, "interface_dipole_eV": 0.2}, "definitions": {"electron_barrier_eV": "The substrate's conduction edge less the Fermi level.", "hole_barrier_eV": "The Fermi level less the substrate's valence edge.", "work_of_separation_J_per_m2": "The energy to part the interface into two relaxed slabs, with the film still strained.", "shortest_distance_across_A": "The shortest distance between an atom of the substrate and one of the film.", "interface_dipole_eV": "How far joining raises the film's levels against the substrate's, from where a common vacuum level puts them.", "standard_errors": "Rough allowances for tied endings, a field in a slab, charge in r²SCAN's bands or a semimetal's gap on the k-mesh. They aren't statistical, and leave out the method's own error."}, "search": ["the learned potential PET-MAD, with D3's dispersion, relaxed 32 placings of 2 pairs of endings, and has a work of separation of 2.75 J/m² for this one", "PdP₂O₆ ends, before relaxing and in one cell of its face, in O₂, P₂O₂ at 1.3 Å, Pd₂O₄ at 1.9 Å, P₂O₂ at 2.4 Å", "NbRu ends, before relaxing and in one cell of its face, in Ru, Nb at 0.9 Å, Ru at 1.8 Å, Nb at 2.7 Å"], "other_endings": ["in the same DFT with NbRu ending in Nb, Ru at 0.9 Å, Nb at 1.8 Å, Ru at 2.7 Å, which ranks 0.21 J/m² behind: electron barrier 2.74 eV, hole barrier 1.21 eV, dipole −4.84 eV and work of separation 2.44 J/m², with a bare work function of 3.03 eV for NbRu and Nb–O nearest across (its joined cell's furthest atom, of Pd, moved 0.62 Å; less sure, for states deep in a bare slab's gap)"], "bonding": "shortest distance across 2.03 Å (Nb–O, the film's atom first); contacts within 1.17 times their covalent radii and 0.7 Å of both atoms' shortest: Nb–O 3.1 per nm² at 2.03–2.04 Å, Ru–O 6.3 per nm² at 2.17–2.36 Å, Nb–Pd 4.7 per nm² at 2.46–2.88 Å, Ru–Pd 9.4 per nm² at 2.65–2.89 Å", "structure": {"cell_A": [[4.148, 0.0, 0.0], [0.0, 15.387, 0.0], [0.0, 0.0, 44.8]], "symbols": "O O O O P P O O Pd Pd O O P P O O O O O O O O P P O O Pd Pd O O P P O O O O O O O O P P O O Pd Pd O O P P O O O O O O O O P P O O Pd Pd O O P P O O O O O O O O P P O O Pd Pd O O P P O O O O Nb Ru Nb Ru Nb Ru Nb Ru Nb Ru Nb Ru Nb Ru Nb Ru Nb Ru Nb Ru Nb Ru Nb Ru Nb Ru Nb Ru Nb Ru Nb Ru Nb Ru Nb Ru Nb Ru Nb Ru Nb Ru Nb Ru Nb Ru Nb Ru Nb Ru Nb Ru Nb Ru Nb Ru", "substrate_atoms": 90, "positions_from_the_learned_potential_A": [[3.64, 0.17, 6.71], [2.58, 7.86, 6.71], [1.21, 1.7, 7.88], [0.87, 9.4, 7.89], [0.17, 0.47, 7.96], [1.91, 8.16, 7.97], [0.95, 14.75, 8.68], [1.13, 7.06, 8.69], [0.11, 12.96, 8.57], [1.98, 5.27, 8.56], [3.36, 11.15, 8.5], [2.87, 3.46, 8.48], [4.01, 9.88, 9.01], [2.22, 2.19, 9.0], [2.92, 8.75, 9.11], [3.31, 1.06, 9.11], [3.36, 13.36, 10.34], [2.87, 5.66, 10.34], [0.62, 9.95, 10.3], [1.46, 2.27, 10.3], [1.03, 14.58, 11.61], [1.04, 6.88, 11.61], [0.0, 13.37, 11.61], [2.07, 5.68, 11.62], [0.77, 12.16, 12.04], [1.3, 4.47, 12.04], [4.11, 10.34, 12.14], [2.12, 2.65, 12.14], [3.38, 8.48, 12.32], [2.84, 0.79, 12.32], [0.0, 7.28, 12.75], [2.07, 14.97, 12.75], [3.11, 6.07, 12.76], [3.11, 13.76, 12.76], [3.38, 10.8, 13.97], [2.84, 3.11, 13.97], [0.77, 7.27, 14.03], [1.31, 14.96, 14.03], [1.04, 12.0, 15.24], [1.04, 4.3, 15.24], [0.0, 10.79, 15.25], [2.07, 3.1, 15.25], [0.77, 9.58, 15.68], [1.31, 1.89, 15.68], [0.0, 7.74, 15.82], [2.07, 0.05, 15.82], [3.38, 5.9, 15.95], [2.84, 13.6, 15.95], [0.0, 4.7, 16.38], [2.07, 12.39, 16.38], [3.11, 3.49, 16.39], [3.11, 11.18, 16.39], [3.38, 8.22, 17.6], [2.84, 0.53, 17.6], [0.77, 4.69, 17.67], [1.31, 12.38, 17.67], [1.04, 9.42, 18.88], [1.04, 1.72, 18.88], [0.0, 8.21, 18.88], [2.07, 0.52, 18.88], [0.79, 7.0, 19.3], [1.32, 14.67, 19.3], [0.19, 5.11, 19.54], [2.1, 12.82, 19.41], [3.47, 3.32, 19.67], [2.86, 10.99, 19.52], [0.05, 2.08, 20.13], [2.06, 9.82, 20.07], [3.11, 0.89, 20.03], [3.11, 8.58, 20.02], [4.12, 5.4, 21.57], [2.9, 13.3, 21.18], [0.73, 2.01, 21.43], [1.36, 9.86, 21.35], [1.64, 7.12, 22.4], [1.13, 14.6, 22.47], [0.63, 5.9, 22.79], [2.13, 13.29, 22.44], [1.29, 5.0, 23.79], [1.4, 12.14, 23.02], [1.19, 2.55, 25.0], [2.3, 10.76, 24.42], [3.75, 0.75, 23.94], [3.26, 9.1, 23.08], [0.17, 14.78, 23.69], [2.64, 7.81, 23.41], [3.21, 13.69, 23.57], [3.69, 6.67, 23.69], [1.0, 14.29, 24.9], [1.88, 7.89, 24.75], [3.22, 3.4, 38.09], [3.22, 0.81, 37.21], [1.15, 2.1, 36.41], [1.15, 14.92, 35.43], [3.22, 0.87, 34.4], [1.15, 2.18, 33.52], [1.15, 15.06, 32.5], [3.22, 1.04, 31.54], [1.15, 2.4, 30.65], [1.16, 15.23, 29.61], [3.25, 1.13, 28.73], [1.17, 2.39, 27.81], [1.2, 15.25, 26.7], [3.23, 1.18, 26.17], [3.22, 11.09, 38.09], [3.22, 8.51, 37.21], [1.15, 9.79, 36.41], [1.15, 7.23, 35.43], [3.22, 8.56, 34.4], [1.15, 9.88, 33.52], [1.15, 7.36, 32.5], [3.22, 8.74, 31.54], [1.14, 10.04, 30.65], [1.12, 7.5, 29.54], [3.2, 8.8, 28.68], [1.13, 10.12, 27.84], [1.08, 7.5, 26.62], [3.21, 8.88, 26.17], [1.15, 14.94, 38.09], [1.15, 12.35, 37.21], [3.22, 13.64, 36.41], [3.22, 11.07, 35.43], [1.15, 12.41, 34.4], [3.22, 13.72, 33.52], [3.22, 11.21, 32.5], [1.15, 12.58, 31.54], [3.23, 13.9, 30.67], [3.22, 11.37, 29.59], [1.17, 12.65, 28.69], [3.24, 13.97, 27.9], [3.26, 11.36, 26.64], [1.11, 12.57, 26.17], [1.15, 7.25, 38.09], [1.15, 4.66, 37.21], [3.22, 5.94, 36.41], [3.22, 3.38, 35.43], [1.15, 4.72, 34.4], [3.22, 6.03, 33.52], [3.22, 3.52, 32.5], [1.15, 4.89, 31.54], [3.21, 6.2, 30.63], [3.22, 3.7, 29.5], [1.13, 4.95, 28.62], [3.2, 6.27, 27.78], [3.21, 3.71, 26.59], [1.09, 5.08, 25.99]], "relaxed_positions_A": [[3.64, 0.17, 6.71], [2.58, 7.86, 6.71], [1.21, 1.7, 7.88], [0.87, 9.4, 7.89], [0.17, 0.47, 7.96], [1.91, 8.16, 7.97], [0.95, 14.75, 8.68], [1.13, 7.06, 8.69], [0.11, 12.96, 8.57], [1.98, 5.27, 8.56], [3.36, 11.15, 8.5], [2.87, 3.46, 8.48], [4.01, 9.88, 9.01], [2.22, 2.19, 9.0], [2.92, 8.75, 9.11], [3.31, 1.06, 9.11], [3.36, 13.36, 10.34], [2.87, 5.66, 10.34], [0.62, 9.95, 10.3], [1.46, 2.27, 10.3], [1.03, 14.58, 11.61], [1.04, 6.88, 11.61], [0.0, 13.37, 11.61], [2.07, 5.68, 11.62], [0.77, 12.16, 12.04], [1.3, 4.47, 12.04], [4.11, 10.34, 12.14], [2.12, 2.65, 12.14], [3.38, 8.48, 12.32], [2.84, 0.79, 12.32], [0.0, 7.28, 12.75], [2.07, 14.97, 12.75], [3.11, 6.07, 12.76], [3.11, 13.76, 12.76], [3.38, 10.8, 13.97], [2.84, 3.11, 13.97], [0.77, 7.27, 14.03], [1.31, 14.96, 14.03], [1.04, 12.0, 15.24], [1.04, 4.3, 15.24], [0.0, 10.79, 15.25], [2.07, 3.1, 15.25], [0.77, 9.58, 15.68], [1.31, 1.89, 15.68], [0.0, 7.74, 15.82], [2.07, 0.05, 15.82], [3.38, 5.9, 15.95], [2.84, 13.6, 15.95], [0.0, 4.7, 16.38], [2.07, 12.39, 16.38], [3.11, 3.49, 16.39], [3.11, 11.18, 16.39], [3.38, 8.22, 17.6], [2.84, 0.53, 17.6], [0.77, 4.69, 17.67], [1.31, 12.38, 17.67], [1.04, 9.42, 18.88], [1.04, 1.72, 18.88], [0.0, 8.21, 18.88], [2.07, 0.52, 18.88], [0.79, 6.99, 19.3], [1.33, 14.66, 19.3], [0.15, 5.11, 19.52], [2.14, 12.83, 19.39], [3.46, 3.32, 19.66], [2.86, 10.98, 19.52], [0.05, 2.08, 20.13], [2.05, 9.82, 20.07], [3.11, 0.89, 20.03], [3.1, 8.58, 20.02], [4.01, 5.43, 21.53], [3.04, 13.33, 21.11], [0.73, 2.03, 21.43], [1.35, 9.88, 21.35], [1.54, 7.15, 22.37], [1.3, 14.64, 22.42], [0.54, 5.91, 22.74], [2.28, 13.31, 22.38], [1.22, 5.01, 23.73], [1.56, 12.15, 22.95], [1.17, 2.61, 24.92], [2.54, 10.85, 24.4], [3.94, 0.77, 23.92], [3.25, 9.08, 23.04], [0.33, 14.8, 23.64], [2.56, 7.82, 23.36], [3.35, 13.74, 23.5], [3.59, 6.66, 23.66], [1.12, 14.26, 24.88], [1.81, 7.94, 24.72], [3.25, 3.12, 38.06], [3.25, 0.53, 37.18], [1.17, 1.82, 36.38], [1.17, 14.64, 35.4], [3.25, 0.59, 34.37], [1.17, 1.9, 33.48], [1.17, 14.78, 32.47], [3.25, 0.76, 31.51], [1.17, 2.22, 30.61], [1.18, 15.15, 29.58], [3.26, 1.07, 28.7], [1.18, 2.29, 27.79], [1.21, 15.17, 26.69], [3.21, 1.18, 26.13], [3.25, 10.81, 38.06], [3.25, 8.23, 37.18], [1.17, 9.51, 36.38], [1.17, 6.95, 35.4], [3.25, 8.28, 34.37], [1.17, 9.6, 33.48], [1.17, 7.08, 32.47], [3.25, 8.46, 31.51], [1.17, 9.88, 30.6], [1.15, 7.44, 29.52], [3.22, 8.71, 28.64], [1.16, 10.04, 27.8], [1.13, 7.45, 26.58], [3.23, 8.87, 26.09], [1.18, 14.66, 38.06], [1.17, 12.07, 37.18], [3.25, 13.36, 36.38], [3.25, 10.79, 35.4], [1.17, 12.13, 34.37], [3.25, 13.44, 33.48], [3.25, 10.93, 32.47], [1.17, 12.3, 31.51], [3.26, 13.74, 30.61], [3.26, 11.27, 29.59], [1.19, 12.58, 28.68], [3.26, 13.92, 27.84], [3.27, 11.31, 26.71], [1.14, 12.48, 26.12], [1.18, 6.97, 38.06], [1.17, 4.38, 37.18], [3.25, 5.66, 36.38], [3.25, 3.1, 35.4], [1.17, 4.44, 34.37], [3.25, 5.75, 33.48], [3.25, 3.24, 32.47], [1.17, 4.61, 31.51], [3.24, 6.04, 30.58], [3.24, 3.64, 29.46], [1.15, 4.89, 28.62], [3.23, 6.21, 27.73], [3.21, 3.65, 26.59], [1.07, 5.05, 25.95]], "largest_force_eV_per_A": 0.166}, "notes_on_the_results": {"warnings": ["Alone, the slab of PdP₂O₆ has states deep in its gap, as a face that isn't fully reconstructed does. Its bare levels, the dipole and the work may therefore be far from a real surface's, and so may the line-up where the crystals hardly bond.", "The Fermi level has reached r²SCAN's own valence band, whose carriers hold it back, so the barriers are less sure. The edges are read just behind the relaxed atoms.", "The joined cell has rearranged, moving an atom of Pd in PdP₂O₆ by 2.2 Å, and another search could end elsewhere.", "The crystals have begun to react or mix, and the values include that. These atoms have lost at least half of their shortest bonds to their own crystal, and are bonded to the other: 1 Pd of PdP₂O₆ (from O to Ru)."]}, "run_times": ["structure search with the learned potential PET-MAD and D3 (146 atoms): 555 s on 16 vCPUs (AMD EPYC).", "r²SCAN+rVV10 potentials and edges of a bulk crystal in our DFT code (18 atoms): 9 s on 16 vCPUs (AMD EPYC).", "HSE06 band edges of a bulk crystal in our DFT code (18 atoms): 20 s on 16 vCPUs (Intel Xeon).", "r²SCAN+rVV10 relaxation of a slab in our DFT code, 5 runs (56 to 146 atoms): 114 to 3,128 s each on 16 vCPUs (AMD EPYC, Intel Xeon).", "r²SCAN+rVV10 single point of a slab in our DFT code, 5 runs (56 to 146 atoms): 61 to 813 s each on 16 vCPUs (AMD EPYC, Intel Xeon)."]}